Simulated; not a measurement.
{"formula": "La2NiAg", "space_group": "P2_1/m", "property": "Bader charges", "method": {"name": "r²SCAN, with Bader's analysis of the density", "program": "our DFT code", "known_error": "In our tests on over 100 crystals, our DFT code's and VASP's mean charges of an element differed by 0.01 e in the median, and by about 0.3 e at most, in perchlorates, where our DFT code's match a calculation with all the electrons."}, "notes": ["A Bader charge is not an oxidation state: in a salt it's usually smaller, and in an alloy it also counts how the atoms share the space.", "Our own script averages the atoms' charges, and gives any maximum of the density on a bond between two like atoms of a non-metal or metalloid to those atoms.", "Electrons between the atoms, as in an electride, count as an atom's unless the density has a maximum there."], "structure": {"cell": {"a": 5.93, "b": 4.54, "c": 8.112, "beta": 108.37}, "sites": [["La", "2e", 0.2305, 0.25, 0.1575], ["La", "2e", 0.2389, 0.25, 0.7203], ["Ni", "2e", 0.6596, 0.25, 0.0353], ["Ag", "2e", 0.657, 0.25, 0.5389]], "relaxed_in": "r²SCAN", "starting_structure": "a guess, made by putting other elements into another crystal's structure, and relaxing or resizing it with learned potentials"}, "values": {"mean_charges_e": {"La": 1.2, "Ni": -1.33, "Ag": -1.07}, "mean_basin_volumes_Å3": {"La": 25.3, "Ni": 23.3, "Ag": 29.6}}, "ground_state": {"method": "r²SCAN", "program": "our DFT code", "energy_above_hull_meV_per_atom": 4, "magnetic_order": "none"}, "run_times": {"this_property": ["Our DFT code, r²SCAN single point with Bader charges (8 atoms, 420 k-points): 19 s on 16 vCPUs (AMD EPYC)."]}}